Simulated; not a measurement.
{"material": "amorphous Al₅₂Sc₂₇Mg₂₁ oxide", "family": "silicate, aluminate and oxynitride glasses", "design": {"Al": 52, "Mg": 21, "Sr": 0, "La": 0, "Y": 0, "Sc": 27, "Ta": 0, "Ti": 0, "nitrogen": 0}, "nominal_atomic_percent": {"Al": 21.71, "Sc": 11.27, "Mg": 8.77, "O": 58.25}, "method": "One small cell of this glass, which a learned potential quenched from the melt. r²SCAN in the DFT code relaxed the atoms without spin, in a cell whose volume the potential had set, and HSE06 was run on the result. A gap lies between a cell's highest filled and lowest empty levels at Γ, so tail and defect states count. The formation energy is from the elements' crystals and O₂ and N₂ molecules, with no correction. The quench is many orders of magnitude faster than any real melt's, and the glass has no hydrogen or pores, so a deposited film may be denser or lighter. This composition may crystallise or unmix when it is really melted.", "check_against_measurements": "None of these values has been checked against measurements.", "atoms_in_the_cell": {"Al": 17, "Mg": 7, "O": 46, "Sc": 9}, "shows_crystalline_order": false, "formation_energy_ev_per_atom": -3.223, "r2scan_gap_ev": 4.075, "hse06_gap_ev": 5.112, "relaxation": {"converged": true, "steps": 7, "energy_change_ev": -0.079, "largest_force_left_ev_per_angstrom": 0.032}, "structure_from_the_learned_potential": {"cubic_cell_side_angstrom": 9.72, "positions_angstrom": {"Al": [[8.628, 6.269, 3.126], [1.18, 4.599, 8.397], [4.142, 4.567, 4.442], [5.419, 6.349, 9.539], [8.705, 9.483, 5.604], [7.828, 1.426, 0.668], [0.908, 2.075, 6.382], [6.055, 9.265, 0.243], [3.704, 8.88, 8.366], [2.045, 6.45, 3.789], [6.241, 1.038, 7.426], [2.612, 2.733, 3.259], [5.977, 3.621, 9.247], [8.219, 3.618, 7.166], [6.045, 5.25, 6.625], [3.667, 1.5, 0.392], [7.977, 8.684, 2.702]], "Mg": [[0.9, 0.534, 9.405], [6.34, 3.994, 2.556], [9.296, 6.097, 6.03], [0.949, 8.172, 7.108], [8.807, 3.359, 4.011], [8.065, 8.255, 8.393], [9.116, 3.934, 0.821]], "O": [[1.546, 9.272, 1.354], [1.444, 2.803, 7.899], [3.039, 4.681, 8.484], [4.528, 0.076, 1.083], [5.327, 9.459, 8.3], [2.616, 0.907, 3.335], [7.315, 7.401, 3.7], [7.103, 3.015, 0.749], [4.558, 4.313, 6.239], [4.736, 9.166, 4.112], [8.741, 7.93, 6.487], [1.062, 5.196, 0.455], [0.253, 8.401, 8.925], [7.176, 0.499, 5.999], [4.397, 2.876, 3.802], [0.305, 6.081, 4.197], [2.61, 6.836, 2.042], [2.443, 2.181, 5.583], [8.29, 4.704, 2.504], [9.067, 7.501, 1.912], [9.098, 4.259, 8.523], [7.153, 0.092, 1.662], [5.131, 4.923, 0.906], [2.892, 8.386, 6.891], [3.913, 7.221, 9.06], [2.679, 4.598, 3.262], [7.468, 0.469, 8.928], [5.441, 6.876, 6.472], [3.356, 6.193, 4.987], [0.542, 0.344, 6.331], [7.692, 4.984, 6.134], [9.21, 2.919, 5.909], [2.766, 0.598, 8.849], [0.771, 2.685, 3.326], [1.2, 6.033, 7.192], [2.103, 8.275, 4.159], [8.928, 9.632, 3.838], [5.587, 5.369, 3.846], [6.792, 2.767, 7.717], [7.106, 2.477, 3.661], [4.746, 1.342, 6.353], [2.884, 2.723, 1.385], [6.093, 5.183, 8.387], [4.679, 2.456, 9.053], [6.63, 7.594, 0.055], [9.52, 1.682, 0.894]], "Sc": [[0.972, 7.345, 0.783], [3.35, 6.232, 7.071], [5.408, 7.253, 4.55], [3.532, 2.816, 7.296], [3.018, 4.801, 1.113], [3.215, 8.861, 2.491], [5.747, 1.402, 4.502], [0.653, 0.844, 2.698], [3.005, 0.093, 5.269]]}}, "structure_relaxed_by_dft": {"cubic_cell_side_angstrom": 9.72, "positions_angstrom": {"Al": [[8.658, 6.262, 3.11], [1.17, 4.613, 8.391], [4.136, 4.58, 4.416], [5.397, 6.34, 9.528], [8.689, 9.488, 5.624], [7.829, 1.415, 0.708], [0.894, 2.064, 6.423], [6.057, 9.268, 0.235], [3.716, 8.875, 8.322], [2.038, 6.49, 3.805], [6.219, 1.04, 7.414], [2.631, 2.717, 3.241], [5.986, 3.601, 9.236], [8.219, 3.63, 7.159], [6.024, 5.236, 6.625], [3.68, 1.489, 0.377], [7.993, 8.681, 2.726]], "Mg": [[0.914, 0.558, 9.391], [6.359, 4.007, 2.564], [9.263, 6.106, 6.019], [0.934, 8.176, 7.115], [8.827, 3.332, 4.013], [8.056, 8.254, 8.41], [9.124, 3.94, 0.811]], "O": [[1.596, 9.282, 1.331], [1.427, 2.808, 7.932], [3.025, 4.685, 8.444], [4.553, 0.093, 1.086], [5.343, 9.432, 8.28], [2.636, 0.897, 3.339], [7.346, 7.38, 3.705], [7.1, 3.011, 0.76], [4.523, 4.328, 6.222], [4.739, 9.143, 4.1], [8.731, 7.931, 6.506], [1.077, 5.217, 0.443], [0.255, 8.416, 8.936], [7.165, 0.515, 5.987], [4.396, 2.876, 3.809], [0.307, 6.08, 4.205], [2.614, 6.843, 2.061], [2.43, 2.119, 5.633], [8.313, 4.696, 2.502], [9.1, 7.52, 1.917], [9.083, 4.283, 8.524], [7.148, 0.071, 1.691], [5.096, 4.933, 0.909], [2.88, 8.385, 6.861], [3.899, 7.223, 9.032], [2.675, 4.586, 3.253], [7.451, 0.467, 8.967], [5.44, 6.87, 6.471], [3.361, 6.21, 4.968], [0.489, 0.351, 6.395], [7.665, 4.979, 6.125], [9.233, 2.95, 5.917], [2.785, 0.589, 8.829], [0.793, 2.645, 3.33], [1.179, 6.04, 7.177], [2.048, 8.315, 4.139], [8.933, 9.639, 3.859], [5.584, 5.376, 3.828], [6.806, 2.763, 7.717], [7.11, 2.497, 3.678], [4.755, 1.365, 6.338], [2.889, 2.707, 1.376], [6.083, 5.168, 8.386], [4.675, 2.456, 9.035], [6.61, 7.586, 0.066], [9.523, 1.677, 0.91]], "Sc": [[0.999, 7.376, 0.778], [3.329, 6.222, 7.055], [5.44, 7.236, 4.562], [3.515, 2.822, 7.289], [3.006, 4.794, 1.134], [3.234, 8.862, 2.491], [5.754, 1.411, 4.482], [0.684, 0.806, 2.717], [3.018, 0.089, 5.255]]}}, "run_times": ["a learned potential's quench at 7 K/ps in LAMMPS, 4 melts to a run, 4 runs (400 atoms): 3,688 to 4,239 s each on 4 vCPUs (AMD EPYC).", "a learned potential's quench of 6 small cells in LAMMPS (79 atoms): 273 s on 4 vCPUs (AMD EPYC).", "r²SCAN relaxation, 6 runs (79 atoms): 13 to 31 s each on 16 vCPUs (AMD EPYC, Intel Xeon).", "r²SCAN single point, 6 runs (79 atoms): 6 to 11 s each on 16 vCPUs (AMD EPYC, Intel Xeon).", "HSE06 single point, 6 runs (79 atoms): 11 to 28 s each on 16 vCPUs (AMD EPYC, Intel Xeon)."]}